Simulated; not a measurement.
{"title": "Ar dissolved in Mo₃Al, between its sites and at its vacancies", "series": ["Ar in intermetallic compounds, at vacancies", "Ar in intermetallic compounds, between the sites", "Light impurities in Mo₃Al, at Al vacancies", "Light impurities in Mo₃Al, at Mo vacancies", "Light impurities in Mo₃Al, between the sites"], "method": "Plane-wave PAW DFT in VASP 6.6.1, in a neutral periodic cell of the ideal crystal, of fixed size, with no spin–orbit coupling. The supercells have no spin, though PBEsol tested the guest's main structures for a moment. The learned potentials PET-MAD-S 1.6 and PET-OMat-S 1.0 proposed structures and shaped the optimiser's steps, and give none of the values. r²SCAN relaxed them with quicker settings: a coarse 2×2×2 k-mesh, a smearing of 0.2 eV, a cutoff of 400 eV, and softer PAW datasets, some with fewer semicore shells. Those also gave the guest's force constants, by central differences with the host held still. Its final energies are single points at 500 eV, with the recommended or harder datasets, on a 4×4×4 mesh in the coarse mesh's density (Harris's energy), extrapolated from a smearing of 0.1 eV to none. For those each structure was given any symmetry that it had within 0.1 Å, and stretched to those datasets' lattice, which was relaxed at 800 eV. r²SCAN+rVV10, PBEsol and RPBE gave single points at those structures on the coarse mesh, stretched to each one's own lattice (for r²SCAN+rVV10 only to first order, by the pressure), and take r²SCAN's correction for the mesh and its force constants. Each relaxed its own gases and elements.", "search": "Each potential relaxed the guest from starts all over the crystal and within 2.8 Å of each vacancy, and shook the lowest forms. Forms with a neighbour of another element in the vacancy, and the guest at that neighbour's site, were also sought. r²SCAN screened the unlike low ones by single points, and relaxed the likeliest. A lower form can be missed, and the guest meets no other defect or guest. Twenty random cases were searched again, harder and from another seed but with the same potentials. They gave no lower interstitial, and one trap that was 0.04 eV lower. ", "definitions": "A solution energy is that of putting one guest atom in the crystal, in the lowest form found, and is positive where that costs energy. It's static unless it has the zero-point energies, of the guest and the gas alone. At a vacancy the guest may take the empty site or lie beside it, and the removed atom joins its own pure element (face-centred cubic Al; body-centred cubic Mo), so those energies are lower in a crystal that is poor in that element, and the sites are not for one equilibrium. A binding energy is that gained when an interstitial guest meets a vacancy that is already there. A solubility is the guests per host atom in equilibrium with 1 bar of each named gas, for an ideal gas and guests that don't meet. Above about −2 it only says how far the guest's activity must fall for the solution to be dilute, and any compound that the guest forms with the host would cap it. Values at a temperature count the guest's own harmonic vibrations and its equivalent places, but not the host's vibrations, expansion, melting or changes of phase, which can be worth a decade or two. A relaxation volume is the defect's swelling of the crystal at a fixed shape: the rise in the cell's pressure times its volume, over the bulk modulus for an even scaling of the perfect crystal. A free crystal's can differ much where the crystal is anisotropic or its atoms shift under pressure, and a small one even in sign. The strain energy is roughly what the even swelling would release, and hasn't been taken off.", "known_errors": "We found no sound measurement for this sort of guest and host, so these values are unchecked. In tests, a still finer mesh moved solution and binding energies by up to 0.07 eV (6%) in eight cases, harder datasets at 600 eV by up to 0.04 eV (1%) in six, and a self-consistent density moved five solution energies by up to 0.03 eV (1%). Seventeen metals' vacancies were within 3% of a second program's. The fine mesh's own correction can be 0.6 eV (20 to 60%), so the other methods, which borrow it, aren't wholly independent. The cell's size wasn't tested. Relaxation volumes come from the coarse mesh, and were up to 12% off for five interstitials, and probably about 20% for copper's vacancy, though one doubtful test gave 50%.", "host": {"name": "Mo₃Al", "structure": "Cr₃Si type (A15)", "space_group": "Pm-3n (223)", "r²SCAN lattice constants, Å": [4.952, 4.952, 4.952], "r²SCAN bulk modulus, under a uniform stretch with no relaxation, GPa": 235, "supercell": "128 sites, about 14 Å or more from their images", "formation energy, eV per atom": {"r²SCAN": -0.26, "r²SCAN+rVV10": -0.25, "PBEsol": -0.24, "RPBE": -0.24}, "r²SCAN mean Bader charges, e": {"Mo": -0.4, "Al": 1.19}}, "forms": {"as an interstitial": {"solution energy, eV": {"from Ar gas": {"static": {"r²SCAN": 12.69, "r²SCAN+rVV10": 12.59, "PBEsol": 12.0, "RPBE": 12.57}, "with zero-point energies": {"r²SCAN": 12.75, "r²SCAN+rVV10": 12.65, "PBEsol": 12.06, "RPBE": 12.62}}}, "agreement": "r²SCAN, r²SCAN+rVV10, PBEsol and RPBE put the static solution energy from Ar gas from 12.00 to 12.69 eV, a spread of 5% of r²SCAN's value.", "log₁₀ of the solubility in this form": {"under Ar": {"100 °C": {"r²SCAN": -178.9, "r²SCAN+rVV10": -177.5, "PBEsol": -169.5, "RPBE": -177.2}, "400 °C": {"r²SCAN": -102.3, "r²SCAN+rVV10": -101.5, "PBEsol": -97.1, "RPBE": -101.4}, "800 °C": {"r²SCAN": -66.8, "r²SCAN+rVV10": -66.3, "PBEsol": -63.5, "RPBE": -66.2}}}, "r²SCAN's lowest form": {"form": "The guest lies 1.75 Å from the nearest site, which is one of Mo.", "guest's nearest atoms' distances, Å": {"Mo": [2.23, 2.23, 2.23], "Al": [2.42, 2.42]}, "guest's Bader charge, e": -0.62, "guest's Bader volume, Å³": 13.1, "quanta of the guest's vibrations, meV": [19, 48, 48], "relaxation volume, Å³": 23.3, "strain energy of the fixed cell, eV": 0.2, "atoms around the guest (x y z from it, Å)": "Mo 1.58 1.58 0.00; Mo 0.00 -1.58 -1.58; Mo -1.58 0.00 1.58; Al -1.40 1.40 -1.40; Al 1.40 -1.40 1.40; Mo 1.27 1.23 -2.51; Mo 2.51 -1.23 -1.27; Mo 1.23 1.27 2.51; Mo -1.23 2.51 1.27; Mo -2.51 -1.27 -1.23; Mo -1.27 -2.51 1.23"}}, "at the Al vacancy": {"lone vacancy's formation energy, eV": {"r²SCAN": 3.8, "r²SCAN+rVV10": 3.88, "PBEsol": 3.75, "RPBE": 3.52}, "solution energy, with the making of the vacancy, eV": {"from Ar gas": {"static": {"r²SCAN": 10.31, "r²SCAN+rVV10": 10.15, "PBEsol": 9.64, "RPBE": 10.19}, "with zero-point energies": {"r²SCAN": 10.33, "r²SCAN+rVV10": 10.17, "PBEsol": 9.66, "RPBE": 10.22}}}, "binding energy, eV": {"static": {"r²SCAN": 6.19, "r²SCAN+rVV10": 6.32, "PBEsol": 6.11, "RPBE": 5.89}, "with zero-point energies": {"r²SCAN": 6.23, "r²SCAN+rVV10": 6.35, "PBEsol": 6.15, "RPBE": 5.92}}, "agreement": "r²SCAN, r²SCAN+rVV10, PBEsol and RPBE put the static binding energy from 5.89 to 6.32 eV, a spread of 7% of r²SCAN's value.", "log₁₀ of the vacancies per host atom that would trap half of the guests": {"100 °C": {"r²SCAN": -85.2, "r²SCAN+rVV10": -86.9, "PBEsol": -84.1, "RPBE": -81.1}, "400 °C": {"r²SCAN": -47.9, "r²SCAN+rVV10": -48.8, "PBEsol": -47.3, "RPBE": -45.6}, "800 °C": {"r²SCAN": -30.6, "r²SCAN+rVV10": -31.2, "PBEsol": -30.2, "RPBE": -29.2}}, "in r²SCAN": {"form": "The guest is on a site of Al, 0.24 Å from its centre.", "guest's nearest atoms' distances, Å": {"Mo": [2.64, 2.69, 2.69, 2.79, 2.79, 2.81, 2.89, 2.9, 2.9, 2.98, 2.98, 3.01]}, "guest's Bader charge, e": -0.33, "guest's Bader volume, Å³": 14.1, "quanta of the guest's vibrations, meV": [11, 15, 17], "relaxation volume, Å³": 6.1, "strain energy of the fixed cell, eV": 0.01, "atoms around the guest (x y z from it, Å)": "Mo 2.42 -1.06 0.00; Mo -0.15 -2.37 -1.26; Mo -0.15 -2.37 1.26; Mo 1.10 0.20 2.55; Mo 1.10 0.20 -2.55; Mo 2.41 1.45 0.00; Mo -2.69 -1.05 0.00; Mo -1.39 0.20 2.53; Mo -1.39 0.20 -2.53; Mo -0.15 2.71 -1.24; Mo -0.15 2.71 1.24; Mo -2.66 1.43 0.00"}}, "at the Mo vacancy": {"lone vacancy's formation energy, eV": {"r²SCAN": 3.36, "r²SCAN+rVV10": 3.47, "PBEsol": 3.35, "RPBE": 3.05}, "solution energy, with the making of the vacancy, eV": {"from Ar gas": {"static": {"r²SCAN": 9.43, "r²SCAN+rVV10": 9.31, "PBEsol": 8.81, "RPBE": 9.32}, "with zero-point energies": {"r²SCAN": 9.47, "r²SCAN+rVV10": 9.35, "PBEsol": 8.85, "RPBE": 9.35}}}, "binding energy, eV": {"static": {"r²SCAN": 6.62, "r²SCAN+rVV10": 6.75, "PBEsol": 6.54, "RPBE": 6.3}, "with zero-point energies": {"r²SCAN": 6.65, "r²SCAN+rVV10": 6.77, "PBEsol": 6.56, "RPBE": 6.33}}, "agreement": "r²SCAN, r²SCAN+rVV10, PBEsol and RPBE put the static binding energy from 6.30 to 6.75 eV, a spread of 7% of r²SCAN's value.", "log₁₀ of the vacancies per host atom that would trap half of the guests": {"100 °C": {"r²SCAN": -90.7, "r²SCAN+rVV10": -92.4, "PBEsol": -89.5, "RPBE": -86.4}, "400 °C": {"r²SCAN": -50.8, "r²SCAN+rVV10": -51.7, "PBEsol": -50.1, "RPBE": -48.4}, "800 °C": {"r²SCAN": -32.3, "r²SCAN+rVV10": -32.9, "PBEsol": -31.9, "RPBE": -30.8}}, "in r²SCAN": {"form": "The guest is on a site of Mo, 0.51 Å from its centre.", "guest's nearest atoms' distances, Å": {"Mo": [2.54, 2.54, 2.7, 2.7, 3.03, 3.03], "Al": [2.64, 2.64, 3.08, 3.08]}, "guest's Bader charge, e": -0.37, "guest's Bader volume, Å³": 14.7, "quanta of the guest's vibrations, meV": [17, 24, 28], "relaxation volume, Å³": 7.3, "strain energy of the fixed cell, eV": 0.02, "atoms around the guest (x y z from it, Å)": "Mo -2.48 0.39 -0.38; Mo 2.48 0.38 -0.39; Al 1.31 -2.26 -0.42; Al -1.31 0.42 2.26; Mo 1.30 -0.86 2.20; Mo -1.30 -2.20 0.86; Mo 1.29 1.64 2.20; Mo -1.29 -2.20 -1.64; Al -1.20 0.36 -2.82; Al 1.20 2.82 -0.36; Mo -1.29 2.92 0.88; Mo 1.29 -0.88 -2.92"}}}, "run_times": ["a perfect crystal, relaxed in r²SCAN in VASP, 4 runs (1 to 8 atoms): 50 to 393 s each on 32 vCPUs (AMD EPYC, Intel Xeon).", "a perfect crystal, relaxed in PBEsol in VASP, 3 runs (1 to 8 atoms): 27 to 182 s each on 32 vCPUs (AMD EPYC).", "a perfect crystal, relaxed in RPBE in VASP, 3 runs (1 to 8 atoms): 27 to 259 s each on 32 vCPUs (AMD EPYC, Intel Xeon).", "a perfect crystal, relaxed in r²SCAN+rVV10 in VASP, 3 runs (1 to 8 atoms): 50 to 359 s each on 32 vCPUs (AMD EPYC, Intel Xeon).", "a reference gas, relaxed in r²SCAN in VASP, with its vibrations (1 atoms): 55 s on 16 vCPUs (AMD EPYC).", "a reference gas, relaxed in PBEsol in VASP, with its vibrations (1 atoms): 25 s on 16 vCPUs (Intel Xeon).", "a reference gas, relaxed in RPBE in VASP, with its vibrations (1 atoms): 31 s on 16 vCPUs (AMD EPYC).", "a reference gas, relaxed in r²SCAN+rVV10 in VASP, with its vibrations (1 atoms): 80 s on 16 vCPUs (Intel Xeon).", "single points in r²SCAN and r²SCAN+rVV10 in VASP, with Bader charges by critic2, and r²SCAN's levels on the fine mesh, 7 runs (127 to 129 atoms): 3,051 to 12,476 s each on 32 vCPUs (AMD EPYC, Intel Xeon).", "a PBEsol single point in VASP, on the coarse mesh, 7 runs (127 to 129 atoms): 1,468 to 2,254 s each on 16 vCPUs (AMD EPYC, Intel Xeon).", "a RPBE single point in VASP, on the coarse mesh, 7 runs (127 to 129 atoms): 1,434 to 2,588 s each on 16 vCPUs (AMD EPYC, Intel Xeon).", "a search for forms and paths with the learned potential PET-MAD-S 1.6, which only proposes structures (129 atoms): 2,541 s on 8 vCPUs (AMD EPYC).", "a search for forms and paths with the learned potential PET-OMat-S 1.0, which only proposes structures (129 atoms): 776 s on 8 vCPUs (AMD EPYC).", "the choice of the next runs, with any further paths from the learned potential PET-MAD-S 1.6, 6 runs: 2 to 55 s each on 4 vCPUs (AMD EPYC, Intel Xeon).", "a r²SCAN single point in VASP, to screen a proposed structure, 22 runs (127 to 129 atoms): 1,276 to 6,290 s each on 16 vCPUs (AMD EPYC, Intel Xeon).", "a r²SCAN relaxation in VASP, with the guest's force constants, 6 runs (128 to 129 atoms): 7,574 to 16,135 s each on 32 vCPUs (AMD EPYC, Intel Xeon).", "a r²SCAN search for a saddle in VASP, with the guest's force constants and a descent to its ends, 5 runs (129 atoms): 3,546 to 14,448 s each on 32 vCPUs (AMD EPYC, Intel Xeon).", "a r²SCAN search for a saddle in VASP, from an elastic band, with the guest's force constants and a descent to its ends (129 atoms): 22,606 s on 32 vCPUs (Intel Xeon).", "PBEsol single points in VASP, with and without spin, 4 runs (128 to 129 atoms): 3,297 to 4,652 s each on 16 vCPUs (AMD EPYC).", "a search for single sites' forms with the learned potential PET-MAD-S 1.6, which only proposes structures, 2 runs (127 atoms): 250 to 539 s each on 4 vCPUs (AMD EPYC).", "a search for single sites' forms with the learned potential PET-OMat-S 1.0, which only proposes structures, 2 runs (127 atoms): 155 to 179 s each on 4 vCPUs (AMD EPYC).", "a r²SCAN relaxation in VASP, 2 runs (127 atoms): 3,130 to 4,053 s each on 32 vCPUs (AMD EPYC, Intel Xeon).", "a search for the guest's forms at a vacancy with the learned potential PET-MAD-S 1.6, which only proposes structures, 4 runs (128 atoms): 428 to 764 s each on 8 vCPUs (AMD EPYC, Intel Xeon).", "a search for the guest's forms at a vacancy with the learned potential PET-OMat-S 1.0, which only proposes structures, 2 runs (128 atoms): 108 to 115 s each on 8 vCPUs (AMD EPYC, Intel Xeon)."]}